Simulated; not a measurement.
{"title": "Ordered monolayers of R–COOH (R = octyl) on bare Ag(111)", "method": "Plane-wave PAW DFT in VASP 6.6.1, at 0 K with no vibrations. rev-vdW-DF2 relaxed the structures, and r²SCAN+rVV10, optB88-vdW and BEEF-vdW are single points on those. The three vdW-DFs use VASP's recommended PAW datasets at 500 eV, and r²SCAN+rVV10 harder ones at 600 eV. The single points have real-space projectors, a dipole correction and on a metal a finer mesh of k-points than the relaxations. Smearing is Gaussian, of 0.15 eV on a metal and otherwise 0.03, and energies are extrapolated to none. At each density, rigid molecules with extended chains were packed from random starts, the learned potential PET-MAD-S with D3 relaxed and varied the best of those, and DFT relaxed the lowest few. The free molecule is the lowest of up to four conformers, with its chain extended.", "known_errors": "This kind of calculation missed our marks against measured monolayers, each of which was compared at its measured density, or else at the one with the lowest energy per molecule. For 33 layers the change of work function was off by 0.5 to 0.6 eV (69 to 87%, by the functional), mostly too negative, which is about as poor as guessing one value. Only 8 of those were measured from a clean face, and there rev-vdW-DF2 was off by 0.4 eV (56%). The tilts of 22 were off by 23° (109%), mostly too large. The thicknesses of 13 were off by 18%, and the densities of 18 by 19%, both mostly too small. The energies are unchecked. A second, harder search of 55 random layers found a packing over 0.1 eV lower for 3 of them, by up to 0.3 eV (16%). It moved their changes of work function, which depend strongly on the packing, by about 0.14 eV (12%) on average, and by up to 1.6 eV. Finer k-points moved 16 layers' energies by at most 0.02 eV (0.3% on average). The layer is a perfect crystal with at most three molecules in its cell, on a flat face. So small a cell can space the heads unevenly, which overstates a layer's crowding. A real layer has disordered chains, domains and pinholes, and may rebuild the face, as thiolates do on Cu, Ag and Au by binding adatoms. The search started from the stated form of the head, with acidic protons free to move, so another form may be lower. No barrier to forming the layer, or to its falling apart, was calculated. The energies leave out the entropy that a gas loses on binding, and any solvent, so they don't by themselves say which density forms. ", "face": {"name": "bare Ag(111)", "made": "The slab was cut from the bulk crystal, with 4 atomic layers. The lowest 2 are held at the bulk's places. It keeps the lattice constants of r²SCAN+rVV10, and was relaxed again in each layer's own cell."}, "molecule": {"formula": "C₉H₁₈O₂", "smiles": "OC(=O)CCCCCCCC", "R": "octyl"}, "equation": "R–COOH → RCOO* + ½ H₂", "notation": "* marks what is on the face, and a negative energy is downhill from the clean face and the gas. A tilt is from the face's normal, and the thickness runs from the clean face's highest atom to each molecule's highest, both other than H, and is averaged over the cell's molecules. The change of work function is that of the vacuum level over the face, against that under the slab.", "layers": [{"molecules_per_nm²": 5.56, "area_per_molecule_Å²": 18.0, "molecules_in_the_cell": 2, "k_points": "6×9", "energy_of_the_equation_per_molecule_eV": {"rev-vdW-DF2": -0.88, "r²SCAN+rVV10": -1.12, "optB88-vdW": -1.29, "BEEF-vdW": -0.4}, "energy_per_area_in_rev-vdW-DF2_eV_per_nm²": -4.9, "change_of_work_function_eV": {"rev-vdW-DF2": -0.33, "r²SCAN+rVV10": -0.21, "optB88-vdW": -0.27, "BEEF-vdW": -0.06}, "work_function_of_the_clean_slab_eV": {"rev-vdW-DF2": 4.77, "r²SCAN+rVV10": 4.53, "optB88-vdW": 4.79, "BEEF-vdW": 4.65}, "tilt_of_each_tail_degrees": [25, 26], "thickness_Å": 11.9, "gauche_bonds_within_the_cell's_tails": 0, "each_molecule's_bonds_to_the_face_Å": ["O–Ag 2.19, O–Ag 2.31", "O–Ag 2.23, O–Ag 2.38, O–Ag 2.45"], "packings_relaxed_with_the_potential": 80, "DFT's_other_packings_above_it_eV_per_molecule": [0.0, 0.0]}, {"molecules_per_nm²": 4.63, "area_per_molecule_Å²": 21.6, "molecules_in_the_cell": 1, "k_points": "10×10", "energy_of_the_equation_per_molecule_eV": {"rev-vdW-DF2": -0.81, "r²SCAN+rVV10": -1.05, "optB88-vdW": -1.21, "BEEF-vdW": -0.48}, "energy_per_area_in_rev-vdW-DF2_eV_per_nm²": -3.8, "change_of_work_function_eV": {"rev-vdW-DF2": -0.49, "r²SCAN+rVV10": -0.41, "optB88-vdW": -0.48, "BEEF-vdW": -0.26}, "work_function_of_the_clean_slab_eV": {"rev-vdW-DF2": 4.77, "r²SCAN+rVV10": 4.53, "optB88-vdW": 4.8, "BEEF-vdW": 4.65}, "tilt_of_each_tail_degrees": [38], "thickness_Å": 10.8, "gauche_bonds_within_the_cell's_tails": 0, "each_molecule's_bonds_to_the_face_Å": ["O–Ag 2.29, O–Ag 2.33, O–Ag 2.42"], "packings_relaxed_with_the_potential": 60, "DFT's_other_packings_above_it_eV_per_molecule": [0.01, 0.09]}, {"molecules_per_nm²": 3.97, "area_per_molecule_Å²": 25.2, "molecules_in_the_cell": 2, "k_points": "4×9", "energy_of_the_equation_per_molecule_eV": {"rev-vdW-DF2": -0.83, "r²SCAN+rVV10": -1.05, "optB88-vdW": -1.22, "BEEF-vdW": -0.56}, "energy_per_area_in_rev-vdW-DF2_eV_per_nm²": -3.3, "change_of_work_function_eV": {"rev-vdW-DF2": -0.24, "r²SCAN+rVV10": -0.17, "optB88-vdW": -0.2, "BEEF-vdW": -0.02}, "work_function_of_the_clean_slab_eV": {"rev-vdW-DF2": 4.8, "r²SCAN+rVV10": 4.55, "optB88-vdW": 4.81, "BEEF-vdW": 4.67}, "tilt_of_each_tail_degrees": [47, 45], "thickness_Å": 9.8, "gauche_bonds_within_the_cell's_tails": 0, "each_molecule's_bonds_to_the_face_Å": ["O–Ag 2.28, O–Ag 2.31, O–Ag 2.55", "O–Ag 2.27, O–Ag 2.39, O–Ag 2.46"], "packings_relaxed_with_the_potential": 80, "DFT's_other_packings_above_it_eV_per_molecule": [0.0, 0.02]}], "between_the_densities": {"molecules_per_nm²_with_the_lowest_energy_per_molecule": {"rev-vdW-DF2": 5.56, "r²SCAN+rVV10": 5.56, "optB88-vdW": 5.56, "BEEF-vdW": 3.97}, "one_density_is_within_0.05_eV_of_the_lowest_in_every_method": false, "energy_of_each_added_molecule_eV": {"from 3.97 to 4.63 per nm²": {"rev-vdW-DF2": -0.7, "r²SCAN+rVV10": -1.1, "optB88-vdW": -1.1, "BEEF-vdW": 0.0}, "from 4.63 to 5.56 per nm²": {"rev-vdW-DF2": -1.2, "r²SCAN+rVV10": -1.5, "optB88-vdW": -1.7, "BEEF-vdW": 0.0}}, "note": "An added molecule's energy is a small difference between two layers, which magnifies their errors several times."}, "structure_of_one_layer": {"molecules_per_nm²": 4.63, "cell_Å": [[-4.324, 2.496, 0.0], [0.0, -4.993, 0.0], [0.0, 0.0, 42.0]], "atoms_Å": ["Ag -1.44 -0.83 1.00 held", "Ag 0.00 -1.66 3.35 held", "Ag -2.86 -0.01 5.72", "Ag -1.43 -0.85 8.11", "Ag -2.88 1.66 1.00 held", "Ag -1.44 0.83 3.35 held", "Ag -0.00 0.01 5.74", "Ag -2.84 1.67 8.05", "Ag 0.00 -3.33 1.00 held", "Ag -2.88 -1.66 3.35 held", "Ag -1.44 -2.50 5.74", "Ag 0.01 -3.37 8.07", "O -1.05 -0.84 10.37", "C -0.02 -1.47 10.72", "O 0.73 -2.16 9.92", "C 0.43 -1.42 12.16", "C 0.75 -2.80 12.76", "C 1.35 -2.68 14.16", "C 1.68 -4.02 14.81", "C 2.32 -3.87 16.19", "C 2.65 -5.20 16.87", "C 3.29 -5.04 18.24", "C 3.61 -6.37 18.92", "H 1.35 -0.80 12.17", "H -0.33 -0.89 12.76", "H -0.17 -3.41 12.79", "H 1.45 -3.31 12.08", "H 0.66 -2.11 14.81", "H 2.27 -2.07 14.10", "H 2.35 -4.60 14.15", "H 0.75 -4.62 14.90", "H 3.25 -3.27 16.09", "H 1.66 -3.28 16.84", "H 1.72 -5.80 16.96", "H 3.32 -5.79 16.21", "H 4.22 -4.44 18.14", "H 2.62 -4.44 18.89", "H 4.29 -6.97 18.30", "H 2.69 -6.97 19.06", "H 4.08 -6.23 19.90"]}, "run_times": ["rev-vdW-DF2 relaxation of a molecule in VASP, with the learned potential PET-MAD-S choosing the steps, 2 runs (29 atoms): 282 to 550 s each on 32 vCPUs (AMD EPYC, Intel Xeon).", "single points of a molecule in VASP, in rev-vdW-DF2, optB88-vdW, BEEF-vdW (29 atoms): 417 s on 32 vCPUs (AMD EPYC).", "single points of a molecule in VASP, in r²SCAN+rVV10 (29 atoms): 352 s on 32 vCPUs (AMD EPYC).", "rev-vdW-DF2 relaxation of a molecule in VASP, with the learned potential PET-MAD-S choosing the steps (2 atoms): 160 s on 8 vCPUs (AMD EPYC).", "single points of a molecule in VASP, in rev-vdW-DF2, optB88-vdW, BEEF-vdW (2 atoms): 206 s on 8 vCPUs (AMD EPYC).", "single points of a molecule in VASP, in r²SCAN+rVV10 (2 atoms): 183 s on 8 vCPUs (AMD EPYC).", "search over packings with the learned potential PET-MAD-S and D3, 2 runs (76 to 84 atoms): 320 to 450 s each on 32 vCPUs (AMD EPYC, Intel Xeon).", "rev-vdW-DF2 relaxation in VASP, with the learned potential PET-MAD-S choosing the steps, 6 runs (76 to 84 atoms): 1,096 to 4,193 s each on 32 vCPUs (AMD EPYC).", "rev-vdW-DF2 relaxation in VASP, with the learned potential PET-MAD-S choosing the steps, 10 runs (12 to 40 atoms): 272 to 2,210 s each on 16 vCPUs (AMD EPYC, Intel Xeon).", "single points in VASP, in rev-vdW-DF2, optB88-vdW, BEEF-vdW, 3 runs (76 to 84 atoms): 1,637 to 3,008 s each on 32 vCPUs (AMD EPYC).", "single points in VASP, in r²SCAN+rVV10, 6 runs (12 to 84 atoms): 1,378 to 5,456 s each on 32 vCPUs (AMD EPYC, Intel Xeon).", "single points in VASP, in rev-vdW-DF2, with spin, 2 runs (76 to 84 atoms): 600 to 918 s each on 32 vCPUs (AMD EPYC).", "single points in VASP, in rev-vdW-DF2, optB88-vdW, BEEF-vdW, 5 runs (12 to 40 atoms): 1,684 to 2,822 s each on 16 vCPUs (AMD EPYC, Intel Xeon).", "search over packings with the learned potential PET-MAD-S and D3 (40 atoms): 177 s on 16 vCPUs (AMD EPYC).", "single points in VASP, in rev-vdW-DF2, with spin (40 atoms): 531 s on 16 vCPUs (AMD EPYC)."]}